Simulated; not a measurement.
{"subject": "a clean grain boundary", "material": "IrAl (CsCl type)", "boundary": "Σ37 (743)[-111] symmetric tilt boundary", "method": "Plane-wave PAW DFT in our DFT code, at 0 K, without vibrations or spin–orbit coupling. The cell is a periodic bicrystal of 140 atoms, with two equivalent boundaries about 12 Å apart. r²SCAN relaxed its atoms (to 0.01 eV/Å, from a shaken start in place of the program's test for saddles) and its third vector, with the other two held at r²SCAN's bulk lattice. The boundary's energy is the bicrystal's excess over the perfect crystal, on the same k-points in the plane. The work of separation is the energy to part one boundary into two faces in the same repeat, so it has no plastic work and no larger reconstruction. The faces are as the cut leaves them, and may keep part of the boundary. r²SCAN relaxed the faces on a coarser mesh, and their energy is on the bicrystal's. The values in PBEsol and RPBE are single points on r²SCAN's structures, scaled evenly to each method's own bulk volume. The bicrystal's mesh has 44 k-points, a Gaussian smearing of 0.15 eV is extrapolated to none, and the smooth cutoff's middle is 570 eV in r²SCAN, 450 eV in PBEsol and 450 eV in RPBE. The search for lower electronic states was on for these energies.", "search": "Potentials only proposed the structures. 734 trials, many with annealing, varied the grains' slide and the boundary's number of atoms, in one coincidence cell alone, at the crystal's own composition. Most ran on the learned potential NEP89, and the learned potential PET-MAD ranked the best. The first two searches, which were independent, ended on the same energy. r²SCAN relaxed 4 candidates, and this is the lowest that ended soundly, or the simplest within 0.003 J/m² plus 0.7% of it. The cut is the weakest that the potential found among 123 flat and wavy ones, with the two weakest compared in r²SCAN.", "lab_check": "Our energies of conducting compounds' boundaries have no lab check, as we found no usable measurement.", "our_tests": "These are of samples from all our crystals. Of 62 boundaries searched again, about three times as long and from other seeds, 4 fell by 3 to 5% in energy and no other by over 1%. In 30, grains 1.7 times as thick changed the energy by 1.3% on average (at most 6.5%), and the excess volume by 0.03 Å (10% of its mean). Relaxing 13 again, with no symmetry and the program's own tolerances and test for saddles, left 12 within 0.5%, while one grain of the other transformed. On six, VASP's r²SCAN was within 3% of our DFT code's in the work of separation, and in the energy within 4%, or 0.003 J/m² for a twin of 0.02.", "doubts": ["Its work of separation is an upper bound, as a larger repeat or a further search may find a weaker cut.", "Some of these results are doubtful; see the notes after them."], "geometry": {"relation": "The upper grain is the lower one turned by 180° about the boundary's normal.", "disorientation_deg": 50.6, "lower_grain's_directions": {"x": "[-111]", "y": "[1 -10 11]"}, "r²SCAN_lattice_constants_A": [2.994, 2.994, 2.994], "in_series": ["symmetric tilt about [-111], at 50.6° (the tilt angle, which is 0° on (110))"]}, "boundary_energy_J_m2": {"r²SCAN": 1.193, "PBEsol": 1.139, "RPBE": 1.0}, "work_of_separation_J_m2": {"r²SCAN": 3.57, "PBEsol": 3.76, "RPBE": 2.92}, "agreement": "The methods agree on the sign of the boundary's energy, and span 16% of r²SCAN's value. The methods agree on the sign of the work of separation, and span 24% of r²SCAN's value.", "r²SCAN_form": {"about": "A bond joins unlike atoms within 3.24 Å, so any between like atoms go uncounted. An atom is disturbed if its nearest shells, of twelve or more atoms, lie, as a root mean square, over a tenth of the shortest bond from their places in either grain. A hole's radius is the distance from its middle to the nearest nucleus. Counts are for one boundary.", "excess_volume_A3_per_A2": 0.3, "repeat_in_coincidence_cells": 1, "repeat's_area_A2": 77.1, "the_boundary's_plane_is": "no mirror or glide plane", "disturbed_atoms_per_nm2": 31.1, "net_bonds_missing_per_nm2": 13.0, "bonds_cut_in_separation_per_nm2": 23.3, "shortest_distances_A": {"bicrystal": {"Al–Al": 2.61, "Al–Ir": 2.43, "Ir–Ir": 2.67}, "bulk": {"Al–Al": 2.99, "Al–Ir": 2.59, "Ir–Ir": 2.99}}, "roomiest_hole's_radius_A": {"bicrystal": 2.15, "bulk": 1.67}}, "r²SCAN_sites": {"about": "The 12 most disturbed of the boundary's unlike sites, and then the bulk's.", "columns": ["element", "height_over_the_boundary_A", "in_each_repeat", "bonds", "shortest_bond_A", "mean_bond_A", "voronoi_volume_A3", "bader_charge_e"], "rows": [["Ir", 0.17, 1, 7, 2.43, 2.53, 13.5, -2.81], ["Al", 0.11, 1, 7, 2.44, 2.59, 14.1, 2.24], ["Al", 0.29, 1, 8, 2.6, 2.69, 14.9, 2.22], ["Ir", 0.34, 1, 8, 2.57, 2.68, 14.8, -2.52], ["Ir", 0.26, 1, 8, 2.58, 2.62, 14.0, -2.64], ["Al", 0.26, 1, 8, 2.59, 2.64, 14.1, 2.29], ["Al", 0.57, 1, 7, 2.59, 2.71, 16.5, 2.11], ["Ir", 0.88, 1, 7, 2.49, 2.61, 15.1, -2.57], ["Al", -1.1, 1, 7, 2.59, 2.74, 15.9, 2.04], ["Ir", -1.1, 1, 7, 2.57, 2.65, 15.3, -2.31], ["Ir", -1.09, 1, 7, 2.55, 2.61, 14.0, -2.1], ["Al", -1.07, 1, 7, 2.57, 2.6, 13.9, 2.24], ["Ir", "bulk", null, 8, 2.59, 2.59, 13.4, -2.33], ["Al", "bulk", null, 8, 2.59, 2.59, 13.4, 2.33]]}, "r²SCAN_other_forms": [{"repeat_in_coincidence_cells": 1, "boundary_energy_J_m2": 1.229, "excess_volume_A3_per_A2": 0.34}, {"repeat_in_coincidence_cells": 1, "boundary_energy_J_m2": 1.394, "excess_volume_A3_per_A2": 0.29}], "r²SCAN_structure": {"about": "The relaxed bicrystal, in Cartesian Å. One boundary lies at z = 12.48, and the other at about 0.", "cell": [[5.185, 0.0, 0.0], [1.728, 14.868, 0.0], [0.0, 0.0, 24.964]], "atoms": ["Al 5.19 13.46 0.11", "Ir 2.63 13.19 0.17", "Ir 2.66 9.16 0.26", "Al 5.25 9.20 0.26", "Al 5.22 4.92 0.29", "Ir 2.63 5.07 0.34", "Al 5.27 0.79 0.57", "Ir 2.65 0.91 0.88", "Al 1.74 11.34 1.53", "Ir 4.34 11.37 1.56", "Al 1.75 7.17 1.62", "Ir 4.33 7.19 1.66", "Al 1.71 3.03 1.77", "Ir 4.32 3.00 1.82", "Al 3.53 13.68 2.40", "Ir 6.10 13.62 2.45", "Al 3.47 9.35 2.75", "Ir 6.06 9.35 2.78", "Al 3.45 5.15 2.87", "Ir 0.86 5.18 2.91", "Al 3.47 0.98 3.25", "Ir 0.87 0.98 3.28", "Al 5.23 11.60 3.86", "Ir 2.62 11.58 3.90", "Al 5.18 7.36 4.07", "Ir 2.59 7.37 4.10", "Al 5.16 3.17 4.24", "Ir 2.58 3.18 4.28", "Ir 4.35 13.80 4.81", "Al 1.76 13.80 4.82", "Al 1.74 9.58 5.21", "Ir 4.33 9.58 5.22", "Al 1.70 5.37 5.36", "Ir 4.30 5.37 5.38", "Al 1.71 1.14 5.68", "Ir 4.32 1.15 5.69", "Ir 6.06 11.77 6.30", "Al 3.49 11.79 6.31", "Al 3.44 7.59 6.53", "Ir 6.03 7.60 6.53", "Ir 0.84 3.36 6.68", "Al 3.41 3.35 6.69", "Ir 2.63 13.97 7.22", "Al 5.20 13.96 7.27", "Ir 2.59 9.79 7.68", "Al 5.19 9.80 7.71", "Ir 2.55 5.59 7.79", "Al 5.16 5.59 7.81", "Ir 2.57 1.33 8.05", "Al 5.14 1.31 8.07", "Ir 4.31 11.97 8.79", "Al 1.75 11.98 8.83", "Ir 4.30 7.78 8.97", "Al 1.71 7.79 9.00", "Ir 4.27 3.58 9.03", "Al 1.68 3.54 9.07", "Ir 6.04 14.17 9.61", "Al 3.46 14.14 9.98", "Ir 6.03 9.98 10.22", "Ir 0.84 5.72 10.24", "Al 3.44 5.71 10.25", "Al 3.45 10.00 10.27", "Ir 0.83 1.54 10.33", "Al 3.41 1.46 10.40", "Ir 2.55 12.19 11.38", "Al 5.15 12.32 11.39", "Ir 2.58 3.65 11.38", "Ir 2.57 7.84 11.39", "Al 5.17 3.66 11.40", "Al 5.16 7.84 11.42", "Al 1.72 1.41 12.59", "Ir 4.28 1.68 12.66", "Ir 4.25 5.71 12.74", "Al 1.67 5.67 12.74", "Al 1.69 9.94 12.77", "Ir 4.28 9.80 12.82", "Al 1.64 14.08 13.05", "Ir 4.26 13.96 13.36", "Al 5.18 3.53 14.01", "Ir 2.57 3.50 14.05", "Al 5.17 7.70 14.11", "Ir 2.58 7.68 14.14", "Al 5.20 11.83 14.25", "Ir 2.59 11.87 14.30", "Al 3.38 1.19 14.88", "Ir 0.82 1.25 14.93", "Al 3.45 5.51 15.23", "Ir 0.85 5.52 15.26", "Al 3.46 9.71 15.35", "Ir 6.05 9.69 15.39", "Al 3.45 13.89 15.73", "Ir 6.05 13.89 15.76", "Al 1.68 3.27 16.35", "Ir 4.29 3.29 16.38", "Al 1.73 7.51 16.55", "Ir 4.32 7.50 16.58", "Al 1.75 11.70 16.73", "Ir 4.33 11.69 16.76", "Ir 2.56 1.06 17.30", "Al 5.15 1.07 17.31", "Al 5.17 5.28 17.69", "Ir 2.58 5.29 17.70", "Al 5.21 9.50 17.84", "Ir 2.61 9.49 17.86", "Al 5.20 13.73 18.17", "Ir 2.60 13.72 18.17", "Ir 0.86 3.09 18.78", "Al 3.43 3.08 18.79", "Ir 0.88 7.27 19.01", "Al 3.47 7.28 19.01", "Ir 6.08 11.50 19.16", "Al 3.50 11.52 19.17", "Ir 4.29 0.90 19.70", "Al 1.71 0.90 19.75", "Ir 4.33 5.08 20.17", "Al 1.73 5.06 20.19", "Ir 4.36 9.28 20.27", "Al 1.76 9.28 20.29", "Ir 4.35 13.54 20.53", "Al 1.78 13.56 20.55", "Ir 2.60 2.90 21.27", "Al 5.16 2.89 21.31", "Ir 2.61 7.09 21.45", "Al 5.21 7.08 21.48", "Ir 2.65 11.29 21.51", "Al 5.23 11.33 21.55", "Ir 0.87 0.70 22.09", "Al 3.46 0.73 22.46", "Ir 0.88 4.89 22.70", "Ir 6.07 9.14 22.72", "Al 3.47 9.15 22.73", "Al 3.47 4.87 22.76", "Ir 6.08 13.33 22.81", "Al 3.51 13.41 22.88", "Ir 4.36 2.68 23.86", "Ir 4.34 11.22 23.87", "Al 1.76 2.55 23.87", "Ir 4.34 7.03 23.88", "Al 1.74 11.21 23.89", "Al 1.75 7.03 23.90"]}, "notes_on_the_results": {"doubts": ["The grains are distorted even in their middles (an atom's neighbours lie up to 0.16 Å from their places), so the two boundaries interact. ", "Its other forms may differ from it only in their grains' thickness."]}, "run_times": ["search for the boundary's low forms, on the learned potential NEP89 (in LAMMPS) and the learned potential PET-MAD, 2 runs: 476 to 506 s each on 16 vCPUs (AMD EPYC).", "r²SCAN relaxation of the bulk, in our DFT code (2 atoms): 16 s on 16 vCPUs (AMD EPYC).", "r²SCAN relaxation of one form of the boundary, with single points of it and of the perfect crystal, in our DFT code, 4 runs (136 to 144 atoms): 261 to 504 s each on 32 vCPUs (AMD EPYC).", "r²SCAN single points of the bicrystal and the perfect crystal, in our DFT code, 3 runs (136 to 144 atoms): 681 to 784 s each on 32 vCPUs (AMD EPYC).", "search for the weakest cut, on the learned potential PET-MAD (140 atoms): 80 s on 16 vCPUs (AMD EPYC).", "r²SCAN relaxation and single point of the cleaved cell, in our DFT code, 2 runs (140 atoms): 998 to 1,031 s each on 32 vCPUs (AMD EPYC).", "PBEsol relaxation of the bulk, in our DFT code (2 atoms): 14 s on 16 vCPUs (AMD EPYC).", "PBEsol single points of the bicrystal and the perfect crystal, in our DFT code (140 atoms): 212 s on 32 vCPUs (AMD EPYC).", "PBEsol single point of the cleaved cell, in our DFT code (140 atoms): 288 s on 32 vCPUs (AMD EPYC).", "RPBE relaxation of the bulk, in our DFT code (2 atoms): 12 s on 16 vCPUs (AMD EPYC).", "RPBE single points of the bicrystal and the perfect crystal, in our DFT code (140 atoms): 269 s on 32 vCPUs (AMD EPYC).", "RPBE single point of the cleaved cell, in our DFT code (140 atoms): 251 s on 32 vCPUs (AMD EPYC)."]}